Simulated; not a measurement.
{"series": "Domain walls in BeO, on its own relaxed lattice", "what_changes": "the wall", "about": "These values are gathered from the members' own records, and the series may have further members that aren't given here. A pair of members is compared in the methods that have both. The methods disagree on it if two put it in opposite orders, each by more than any stated margin, and it's otherwise too close to tell if one is within that margin. Signs are counted likewise. A percentage is null where the mean size is within the margin. Agreement between methods doesn't show that they're right.", "quantities": [{"quantity": "the wall's energy, in mJ/m²", "methods_and_checks": ["Plane-wave PAW DFT at 0 K in the DFT code. r²SCAN+rVV10, r²SCAN and PBEsol each have their own structures, and the LDA and HSE06 are single points on the first's, scaled to their own lattices. No directly measured wall energy was found to check these against."], "members": [{"member": "180° wall on (10-10), the zigzag inversion boundary IDB*", "r²SCAN+rVV10": 229.8, "r²SCAN": 215.5, "PBEsol": 222.7, "LDA": 250.0, "HSE06": 207.5}, {"member": "180° wall on (11-20), the armchair inversion boundary", "r²SCAN+rVV10": 262.6, "r²SCAN": 245.8, "PBEsol": 255.3, "LDA": 285.8, "HSE06": 237.0}, {"member": "180° wall on (21-30), an IDB* with a kink every 2½ cells, whose step moves those kinks", "r²SCAN+rVV10": 258.3, "r²SCAN": 241.8, "PBEsol": 251.0, "LDA": 281.2, "HSE06": 233.2}, {"member": "180° wall on (31-40), an IDB* with a kink every 3½ cells, whose step moves those kinks", "r²SCAN+rVV10": 253.3, "r²SCAN": 237.2, "PBEsol": 245.9, "LDA": 275.6, "HSE06": 228.7}], "agreement": {"margin": 2.0, "all methods": {"on_each_member's_sign": {"agree": 4, "disagree": 0}, "on_each_pair's_order": {"agree": 6, "disagree": 0}}, "r²SCAN against r²SCAN+rVV10": {"on_each_member's_sign": {"agree": 4, "disagree": 0}, "on_each_pair's_order": {"agree": 6, "disagree": 0}, "mean_difference": -15.9, "mean_absolute_difference_as_percent_of_the_mean_size": 6.3, "mean_absolute_difference_in_changes_between_members_as_percent_of_their_mean_size": 7.6}, "PBEsol against r²SCAN+rVV10": {"on_each_member's_sign": {"agree": 4, "disagree": 0}, "on_each_pair's_order": {"agree": 6, "disagree": 0}, "mean_difference": -7.28, "mean_absolute_difference_as_percent_of_the_mean_size": 2.9, "mean_absolute_difference_in_changes_between_members_as_percent_of_their_mean_size": 0.9}, "LDA against r²SCAN+rVV10": {"on_each_member's_sign": {"agree": 4, "disagree": 0}, "on_each_pair's_order": {"agree": 6, "disagree": 0}, "mean_difference": 22.1, "mean_absolute_difference_as_percent_of_the_mean_size": 8.8, "mean_absolute_difference_in_changes_between_members_as_percent_of_their_mean_size": 9.3}, "HSE06 against r²SCAN+rVV10": {"on_each_member's_sign": {"agree": 4, "disagree": 0}, "on_each_pair's_order": {"agree": 6, "disagree": 0}, "mean_difference": -24.4, "mean_absolute_difference_as_percent_of_the_mean_size": 9.7, "mean_absolute_difference_in_changes_between_members_as_percent_of_their_mean_size": 10.1}}}, {"quantity": "the barrier to one step of the whole wall, in mJ/m²", "methods_and_checks": ["Plane-wave PAW DFT at 0 K in the DFT code. r²SCAN+rVV10, r²SCAN and PBEsol each have their own structures, and the LDA and HSE06 are single points on the first's, scaled to their own lattices. These barriers are for a periodic cell, and none has been checked against a measurement. In AlN eight defects' effects on one changed by 100% of their mean size, on average, in a cell of twice the area."], "members": [{"member": "180° wall on (10-10), the zigzag inversion boundary IDB*", "r²SCAN+rVV10": 511.4, "r²SCAN": 505.4, "PBEsol": 485.9, "LDA": 529.9, "HSE06": 509.0}, {"member": "180° wall on (11-20), the armchair inversion boundary", "r²SCAN+rVV10": 297.9, "r²SCAN": 295.1, "PBEsol": 281.6, "LDA": 307.1, "HSE06": 296.6}, {"member": "180° wall on (21-30), an IDB* with a kink every 2½ cells, whose step moves those kinks", "r²SCAN+rVV10": 195.3, "r²SCAN": 193.3, "PBEsol": 184.8, "LDA": 201.3, "HSE06": 194.5}, {"member": "180° wall on (31-40), an IDB* with a kink every 3½ cells, whose step moves those kinks", "r²SCAN+rVV10": 143.5, "r²SCAN": 142.1, "PBEsol": 135.6, "LDA": 148.1, "HSE06": 142.8}], "agreement": {"margin": 2.0, "all methods": {"on_each_member's_sign": {"agree": 4, "disagree": 0}, "on_each_pair's_order": {"agree": 6, "disagree": 0}}, "r²SCAN against r²SCAN+rVV10": {"on_each_member's_sign": {"agree": 4, "disagree": 0}, "on_each_pair's_order": {"agree": 6, "disagree": 0}, "mean_difference": -3.05, "mean_absolute_difference_as_percent_of_the_mean_size": 1.1, "mean_absolute_difference_in_changes_between_members_as_percent_of_their_mean_size": 1.2}, "PBEsol against r²SCAN+rVV10": {"on_each_member's_sign": {"agree": 4, "disagree": 0}, "on_each_pair's_order": {"agree": 6, "disagree": 0}, "mean_difference": -15.0, "mean_absolute_difference_as_percent_of_the_mean_size": 5.2, "mean_absolute_difference_in_changes_between_members_as_percent_of_their_mean_size": 4.9}, "LDA against r²SCAN+rVV10": {"on_each_member's_sign": {"agree": 4, "disagree": 0}, "on_each_pair's_order": {"agree": 6, "disagree": 0}, "mean_difference": 9.58, "mean_absolute_difference_as_percent_of_the_mean_size": 3.3, "mean_absolute_difference_in_changes_between_members_as_percent_of_their_mean_size": 3.7}, "HSE06 against r²SCAN+rVV10": {"on_each_member's_sign": {"agree": 4, "disagree": 0}, "on_each_pair's_order": {"agree": 6, "disagree": 0}, "mean_difference": -1.3, "mean_absolute_difference_as_percent_of_the_mean_size": 0.5, "mean_absolute_difference_in_changes_between_members_as_percent_of_their_mean_size": 0.5}}}]}